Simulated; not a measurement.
{"formula": "LaYNi2", "space_group": "Pmc2_1", "property": "Bader charges", "method": {"name": "r²SCAN, with Bader's analysis of the density", "program": "our DFT code", "known_error": "In our tests on over 100 crystals, our DFT code's and VASP's mean charges of an element differed by 0.01 e in the median, and by about 0.3 e at most, in perchlorates, where our DFT code's match a calculation with all the electrons."}, "notes": ["A Bader charge is not an oxidation state: in a salt it's usually smaller, and in an alloy it also counts how the atoms share the space.", "Our own script averages the atoms' charges, and gives any maximum of the density on a bond between two like atoms of a non-metal or metalloid to those atoms.", "Electrons between the atoms, as in an electride, count as an atom's unless the density has a maximum there."], "structure": {"cell": {"a": 4.372, "b": 5.444, "c": 7.133}, "sites": [["La", "2a", 0, 0.1204, 0], ["Y", "2b", 0.5, 0.3834, 0.363], ["Ni", "2a", 0, 0.3839, 0.6414], ["Ni", "2b", 0.5, 0.1364, 0.7156]], "relaxed_in": "r²SCAN", "starting_structure": "a guess, made by putting other elements into another crystal's structure, and relaxing or resizing it with learned potentials"}, "values": {"mean_charges_e": {"La": 1.1, "Y": 1.48, "Ni": -1.29}, "mean_basin_volumes_Å3": {"La": 23.4, "Y": 17.3, "Ni": 22.1}}, "ground_state": {"method": "r²SCAN", "program": "our DFT code", "energy_above_hull_meV_per_atom": 21, "magnetic_order": "none"}, "run_times": {"this_property": ["Our DFT code, r²SCAN single point with Bader charges (8 atoms, 540 k-points): 47 s on 4 vCPUs (Intel Xeon)."]}}